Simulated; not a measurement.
{"formula": "SrGe7P12", "space_group": "R-3", "property": "surface energy and band edges", "of": {"face": "(5 2 -7 0)", "termination": "4 P, with SrGe7P4 at 0.26 Å beneath it as cut"}, "method": {"name": "r²SCAN on a slab", "program": "dft"}, "notes": ["The cut breaks 4.9 Ge–P (2.30 to 2.56 Å), 4.9 Sr–P (3.47 to 3.73 Å), 1.6 P–P (2.20 Å) and 0.8 Ge–Ge (2.44 Å) bonds per nm², for the two new faces together.", "The slab is bare and stoichiometric. A learned potential (PET-OMat) chose its cut and starting positions, from which r²SCAN relaxed it, with its middle held.", "The remaining notes are on the crystal's structure and ground state.", "The gap in r²SCAN is typically 20 to 30% too narrow, by our tests."], "caution": "Some of these results are doubtful; see the notes after them.", "values": {"surface_energy_J_per_m2": null, "ionisation_energy_eV": null, "electron_affinity_eV": null}, "structure": {"cell": {"a": 12.709, "c": 9.214}, "sites": [["Sr", "3a", 0, 0, 0], ["Ge", "3b", 0, 0, 0.5], ["Ge", "18f", 0.0302, 0.429, 0.0465], ["P", "18f", 0.0046, 0.5696, 0.7033], ["P", "18f", 0.0664, 0.8949, 0.6853]], "relaxed_in": "r²SCAN", "starting_structure": "a guess, made by putting other elements into another crystal's structure, and relaxing or resizing it with learned potentials", "slab": {"atoms": 180, "thickness_A": 15.9, "surface_cell": {"a": 9.21, "b": 26.63, "gamma": 96.6}}}, "ground_state": {"method": "r²SCAN", "program": "dft", "energy_above_hull_meV_per_atom": 0, "magnetic_order": "none"}, "notes_on_the_results": {"notes": ["More than 3.5 Å below the face, neighbouring atoms move 0.5 Å against each other as the slab relaxes, so it may no longer be a piece of this crystal. So its figures are unreliable, and none is given as a value."], "on_the_method": {"known_error": "None applies, since it gives no value."}}, "run_times": {"this_property": ["The learned potential PET-OMat, first guess at the structure, which DFT may not use (20 atoms): 11 s on 4 vCPUs (AMD EPYC).", "The learned potential PET-OMat, screening and relaxations of candidate slabs, 3 runs (at most 128 atoms): from 2.0 min (1 face) to 11 min (14 faces) on 16 vCPUs (AMD EPYC), summing to 16 min.", "r²SCAN single point, 22 runs: from 18 s (20 atoms, 96 k-points) to 11 min (180 atoms, 18 k-points, cell with vacuum) on 16 vCPUs (Intel Xeon), summing to 42 min.", "r²SCAN single point, 2 runs (20 atoms, 36 k-points): 37 s each on 4 vCPUs (Intel Xeon).", "r²SCAN relaxation in a fixed cell, 10 runs (cell with vacuum): from 58 s (40 atoms, 9 k-points, 12 steps) to 11 min (180 atoms, 8 k-points, 9 steps) on 16 vCPUs (Intel Xeon), summing to 36 min.", "r²SCAN single point with band energies, 4 runs (cell with vacuum): from 1.8 min (60 atoms, 9 k-points, bands at 20 k-points) to 17 min (180 atoms, 18 k-points, bands at 10 k-points) on 16 vCPUs (Intel Xeon), summing to 28 min.", "r²SCAN single point with band energies, 2 runs (20 atoms, bands at 1 k-point): 8 s (3×3×3 k-mesh) and 13 s (54 k-points) on 4 vCPUs (Intel Xeon).", "HSE06 single point with band energies (20 atoms, 54 k-points, bands at 3 k-points): 71 s on 16 vCPUs (Intel Xeon).", "HSE06 single point, 3 runs (cell with vacuum): from 63 s (40 atoms, 4 k-points) to 7.1 min (80 atoms, 4 k-points) on 16 vCPUs (Intel Xeon), summing to 10 min.", "Together these used 36 vCPU-hours.", "These runs were for 5 cuts of its faces together."]}}